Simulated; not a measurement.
{"material": "P6₃/mmc Ti(0001) on Pmn2₁ Ag₃PSe₄(010)", "family": "metals on semiconductors and insulators", "design": {"substrate": "Ag3PSe4", "film": "Ti", "fit": 1}, "method": "One abrupt interface between two stoichiometric slabs in vacuum, at 0 K, with the film strained to the substrate. Indices are on the axes of each space group's standard setting. Each crystal was relaxed beforehand in r²SCAN+rVV10 in VASP. The learned potential PET-MAD ranked its faces and endings, and with D3 chose the arrangement, and but for magnetic metals and some other magnets set the film's thinning and inner displacements and each slab's far face, which DFT holds as they are. r²SCAN+rVV10 in our DFT code (PAW, 480 eV, dipole correction) relaxed up to 6 Å on each side of the interface, and the same atoms of each slab alone, for up to three pairs of endings. The values are those of the pair with the highest work of separation less the cost of its two cuts, which is the potential's less what the bare slabs gain in DFT. Band edges are those of the unstrained bulk crystals in HSE06, plus any spin–orbit shift from r²SCAN in VASP, lined up by the atoms' potentials in each slab's middle, and followed to the interface along any field there.", "check_against_measurements": {"summary": "The barriers were compared with published measurements on 249 pairs, whatever face was measured and with a pair's two barriers related by its measured gap, and were 0.45 eV off for electrons and 0.53 for holes (root mean square), with the largest misses on wide gaps. Their differences between two substrates under one metal beat predicting none, though for electrons only narrowly without the gaps of over 5 eV, but those between two metals on one substrate didn't: they were 0.44 eV off against 0.38, though 70% of those measured at 0.2 eV or more had the right sign. The works were compared with those of 62 pairs, mostly from liquid drops on ceramics or glass and then raised by 28% (the median by which the solid metals' calculated surface energies exceed their liquids' measured surface tensions), and were 0.76 J/m² too high on average, most of all on nitrides, SiC and diamond, and their differences were worse than predicting none (1.04 against 0.54 J/m²). The dipole is unchecked. Where two metals' barriers were calculated to differ by 0.65 eV or more, the measured difference was typically a third of that, so a ranking of metals is the calculation's, and may not hold in real contacts. The 25 electron barriers that were calculated at 0.6 eV or less, with 1.5 eV or more for holes, were 0.5 eV too low on average. About a fifth of the library was added after this comparison: most of its magnets, ordered alloys and semimetals, every crystal of over 24 atoms, and those with Pr, Nd or a noble gas. Eleven electron barriers with those metals, seven of them Cr's, were then 0.77 eV off, or 0.43 without Cr on BN, which was 2.2 eV too low. Three more were stopped unfinished.", "properties": {"electron barrier": {"bar": "missed, with an error in a change of substrate of 0.63 eV, against a bar of 0.40 and 1.31 for predicting no change", "least_change_taken_as_resolved": "0.65 eV"}, "hole barrier": {"bar": "missed, with an error in a change of substrate of 0.80 eV, against a bar of 0.40 and 1.71 for predicting no change", "least_change_taken_as_resolved": "0.8 eV"}}, "failed": {"a barrier's change between two metals on one substrate": "an error of 0.44 eV, against a bar of 0.40 and 0.38 for predicting no change", "work of separation": "an error in a change of 1.04 J/m², against a bar of 0.45 and 0.54 for predicting no change"}}, "known_limit": "Against measurements of liquid metals on crystals with a gap, this method's works of separation did worse than predicting no change. They are those of ideal, clean faces, and can be many times the measured ones, above all on diamond, SiC and nitrides.", "warnings": ["Nothing tests how far the two crystals would react in time, or whether this interface could be grown. Other faces, endings or oxygen contents can give very different values."], "caution": "Some of these results are doubtful; see the notes after them.", "substrate": {"formula": "Ag3PSe4", "space_group": "Pmn2_1", "lattice_lengths_A": [7.972, 7.166, 6.817], "face": "(010)", "cells_in_the_ending": 1, "outer_planes_before_relaxing": "Se₂, Ag₂ at 0.3 Å, PSe at 1.1 Å, Ag at 1.4 Å", "on_the_relaxed_bare_face": "each element's outermost atom lies at a depth of 0.0 Å for Se, 1.1 Å for Ag and 1.2 Å for P", "hse06_gap_eV": 1.33, "r2scan_rvv10_gap_without_spin_orbit_coupling_eV": 0.7, "spin_orbit_coupling_included": true, "bare_ionisation_energy_eV": 5.78, "bare_electron_affinity_eV": 4.45}, "film": {"formula": "Ti", "space_group": "P6_3/mmc", "lattice_lengths_A": [2.93, 2.93, 4.638], "face": "(0001)", "cells_in_the_ending": 1, "outer_planes_before_relaxing": "Ti, Ti at 2.3 Å", "note": "The lattice lengths are the unstrained crystal's, and the bare levels the strained film's.", "bare_work_function_eV": 4.58}, "fit": "14 cells of Ti(0001) on 2 of Ag₃PSe₄(010), with [5-4-10] along [100], in 108.7 Å² and 198 atoms; the film is strained by +2.8% and +1.6% in the plane and −1.4% along its normal", "values": {"electron_barrier_eV": 0.9, "hole_barrier_eV": 0.43, "work_of_separation_J_per_m2": 3.42, "shortest_distance_across_A": 2.34, "interface_dipole_eV": -0.77}, "standard_errors": {}, "definitions": {"electron_barrier_eV": "The substrate's conduction edge less the Fermi level.", "hole_barrier_eV": "The Fermi level less the substrate's valence edge.", "work_of_separation_J_per_m2": "The energy to part the interface into two relaxed slabs, with the film still strained.", "shortest_distance_across_A": "The shortest distance between an atom of the substrate and one of the film.", "interface_dipole_eV": "How far joining raises the film's levels against the substrate's, from where a common vacuum level puts them."}, "search": ["the learned potential PET-MAD, with D3's dispersion, relaxed 32 placings, and has a work of separation of 3.52 J/m² for this one", "Ag₃PSe₄ ends, before relaxing and in one cell of its face, in Se₂, Ag₂ at 0.3 Å, PSe at 1.1 Å, Ag at 1.4 Å", "Ti ends, before relaxing and in one cell of its face, in Ti, Ti at 2.3 Å"], "other_endings": [], "bonding": "shortest distance across 2.34 Å (Ti–P, the film's atom first); contacts within 1.17 times their covalent radii and 0.7 Å of both atoms' shortest: Ti–P 5.5 per nm² at 2.34–3.09 Å, Ti–Se 16.6 per nm² at 2.45–2.81 Å, Ti–Ag 6.4 per nm² at 2.77–3.07 Å", "structure": {"cell_A": [[0.0, 7.972, 0.0], [-13.635, 0.0, 0.0], [0.0, 0.0, 51.2]], "symbols": "Se Se Ag Ag Se P Ag Se Se Ag P Se Ag Ag Se Se Se Se Ag Ag Se P Ag Se Se Ag P Se Ag Ag Se Se Se Se Ag Ag Se P Ag Se Se Ag P Se Ag Ag Se Se Se Se Ag Ag Se P Ag Se Se Ag P Se Ag Ag Se Se Se Se Ag Ag Se P Ag Se Se Ag P Se Ag Ag Se Se Se Se Ag Ag Se P Ag Se Se Ag P Se Ag Ag Se Se Se Se Ag Ag Se P Ag Se Se Ag P Se Ag Ag Se Se Se Se Ag Ag Se P Ag Se Se Ag P Se Ag Ag Se Se Ti Ti Ti Ti Ti Ti Ti Ti Ti Ti Ti Ti Ti Ti Ti Ti Ti Ti Ti Ti Ti Ti Ti Ti Ti Ti Ti Ti Ti Ti Ti Ti Ti Ti Ti Ti Ti Ti Ti Ti Ti Ti Ti Ti Ti Ti Ti Ti Ti Ti Ti Ti Ti Ti Ti Ti Ti Ti Ti Ti Ti Ti Ti Ti Ti Ti Ti Ti Ti Ti", "substrate_atoms": 128, "positions_from_the_learned_potential_A": [[-2.99, 1.78, 6.58], [-2.99, 6.2, 6.58], [-0.74, 2.12, 7.73], [-0.74, 5.84, 7.72], [-5.91, 7.96, 7.57], [-3.68, 0.0, 7.73], [-3.15, 3.99, 8.09], [-6.02, 3.98, 8.62], [-2.76, 0.0, 9.79], [-0.02, 7.97, 10.06], [-0.2, 3.99, 10.6], [-2.43, 3.98, 10.62], [-3.81, 1.81, 11.35], [-3.81, 6.17, 11.35], [-6.35, 2.17, 11.68], [-6.35, 5.8, 11.68], [-2.94, 1.82, 13.89], [-2.94, 6.16, 13.89], [-0.4, 2.18, 14.22], [-0.4, 5.79, 14.22], [-5.84, 0.0, 14.96], [-3.62, 0.0, 15.01], [-3.41, 3.99, 15.33], [-6.1, 3.99, 15.71], [-2.69, 0.0, 17.03], [-0.0, 0.0, 17.4], [-0.21, 3.99, 17.73], [-2.43, 3.99, 17.77], [-3.81, 1.81, 18.52], [-3.81, 6.17, 18.52], [-6.35, 2.17, 18.85], [-6.35, 5.8, 18.85], [-2.94, 1.82, 21.05], [-2.94, 6.16, 21.05], [-0.4, 2.18, 21.38], [-0.4, 5.79, 21.38], [-5.84, 0.0, 22.13], [-3.62, 0.0, 22.17], [-3.41, 3.99, 22.5], [-6.1, 3.99, 22.87], [-2.69, 0.0, 24.19], [-0.0, 0.0, 24.57], [-0.21, 3.99, 24.89], [-2.43, 3.99, 24.94], [-3.81, 1.81, 25.68], [-3.81, 6.17, 25.68], [-6.35, 2.17, 26.01], [-6.35, 5.8, 26.01], [-2.94, 1.82, 28.22], [-2.94, 6.16, 28.22], [-0.4, 2.18, 28.55], [-0.4, 5.79, 28.55], [-5.88, 7.94, 29.52], [-3.73, 7.93, 29.25], [-4.62, 3.39, 29.33], [-6.68, 4.1, 30.53], [-2.7, 7.75, 31.27], [-1.27, 5.61, 31.13], [-0.56, 2.74, 33.64], [-1.89, 5.12, 33.68], [-2.66, 1.38, 33.33], [-4.3, 6.88, 33.33], [-5.51, 1.41, 33.71], [-8.21, 7.08, 33.84], [-9.81, 1.78, 6.58], [-9.8, 6.2, 6.58], [-7.55, 2.12, 7.73], [-7.55, 5.84, 7.72], [-12.72, 7.96, 7.57], [-10.5, 0.0, 7.73], [-9.96, 3.99, 8.09], [-12.84, 3.98, 8.62], [-9.58, 0.0, 9.79], [-6.84, 7.97, 10.06], [-7.02, 3.99, 10.6], [-9.25, 3.98, 10.62], [-10.62, 1.81, 11.35], [-10.62, 6.17, 11.35], [-13.17, 2.17, 11.68], [-13.17, 5.8, 11.68], [-9.76, 1.82, 13.89], [-9.76, 6.16, 13.89], [-7.22, 2.18, 14.22], [-7.22, 5.79, 14.22], [-12.66, 0.0, 14.96], [-10.44, 0.0, 15.01], [-10.23, 3.99, 15.33], [-12.91, 3.99, 15.71], [-9.51, 0.0, 17.03], [-6.82, 0.0, 17.4], [-7.03, 3.99, 17.73], [-9.25, 3.99, 17.77], [-10.62, 1.81, 18.52], [-10.62, 6.17, 18.52], [-13.17, 2.17, 18.85], [-13.17, 5.8, 18.85], [-9.76, 1.82, 21.05], [-9.76, 6.16, 21.05], [-7.22, 2.18, 21.38], [-7.22, 5.79, 21.38], [-12.66, 0.0, 22.13], [-10.44, 0.0, 22.17], [-10.23, 3.99, 22.5], [-12.91, 3.99, 22.87], [-9.51, 0.0, 24.19], [-6.82, 0.0, 24.57], [-7.03, 3.99, 24.89], [-9.25, 3.99, 24.94], [-10.62, 1.81, 25.68], [-10.62, 6.17, 25.68], [-13.17, 2.17, 26.01], [-13.17, 5.8, 26.01], [-9.76, 1.82, 28.22], [-9.76, 6.16, 28.22], [-7.22, 2.18, 28.55], [-7.22, 5.79, 28.55], [-12.69, 0.02, 29.55], [-10.51, 0.02, 29.26], [-11.12, 4.09, 29.09], [-13.25, 3.78, 30.47], [-9.44, 7.8, 31.22], [-8.07, 2.08, 31.25], [-5.63, 4.86, 34.08], [-9.13, 3.64, 33.75], [-10.29, 1.24, 33.25], [-11.94, 5.97, 31.27], [-12.97, 0.71, 33.65], [-11.77, 5.75, 33.9], [-0.99, 1.27, 44.62], [-13.33, 2.43, 42.48], [-0.98, 1.26, 40.15], [-13.3, 2.56, 37.81], [-1.04, 1.43, 35.7], [-2.94, 3.55, 44.62], [-1.64, 4.71, 42.48], [-2.93, 3.53, 40.15], [-1.7, 4.78, 37.73], [-2.91, 3.58, 35.45], [-1.96, 6.39, 44.62], [-0.67, 7.55, 42.48], [-1.95, 6.38, 40.15], [-0.69, 7.64, 37.91], [-1.99, 6.63, 35.62], [-5.86, 2.98, 44.62], [-4.56, 4.14, 42.48], [-5.85, 2.96, 40.15], [-4.53, 4.01, 37.92], [-5.77, 2.99, 35.58], [-4.89, 5.82, 44.62], [-3.59, 6.98, 42.48], [-4.87, 5.81, 40.15], [-3.52, 7.1, 37.98], [-4.72, 5.85, 35.99], [-3.91, 0.7, 44.62], [-2.62, 1.86, 42.48], [-3.9, 0.69, 40.15], [-2.63, 1.98, 37.88], [-3.92, 0.79, 35.74], [-8.78, 2.41, 44.62], [-7.49, 3.57, 42.48], [-8.77, 2.4, 40.15], [-7.52, 3.54, 37.78], [-8.76, 2.14, 35.65], [-7.81, 5.25, 44.62], [-6.51, 6.41, 42.48], [-7.8, 5.24, 40.15], [-6.61, 6.33, 37.87], [-7.75, 5.13, 35.4], [-6.83, 0.13, 44.62], [-5.54, 1.29, 42.48], [-6.82, 0.12, 40.15], [-5.63, 1.21, 37.86], [-6.7, 0.03, 35.54], [-11.7, 1.84, 44.62], [-10.41, 3.0, 42.48], [-11.69, 1.83, 40.15], [-10.36, 2.9, 37.87], [-11.74, 1.88, 35.58], [-10.73, 4.69, 44.62], [-9.43, 5.84, 42.48], [-10.72, 4.67, 40.15], [-9.42, 5.79, 37.81], [-10.68, 4.49, 35.69], [-9.75, 7.53, 44.62], [-8.46, 0.72, 42.48], [-9.74, 7.52, 40.15], [-8.46, 0.59, 37.85], [-9.9, 7.37, 35.61], [-0.02, 4.12, 44.62], [-12.36, 5.27, 42.48], [-0.0, 4.1, 40.15], [-12.37, 5.32, 37.85], [-13.6, 4.31, 35.39], [-12.68, 6.96, 44.62], [-11.38, 0.15, 42.48], [-12.66, 6.95, 40.15], [-11.41, 0.19, 37.83], [-12.83, 7.09, 35.69]], "relaxed_positions_A": [[-2.99, 1.78, 6.58], [-2.99, 6.2, 6.58], [-0.74, 2.12, 7.73], [-0.74, 5.84, 7.72], [-5.91, 7.96, 7.57], [-3.68, 0.0, 7.73], [-3.15, 3.99, 8.09], [-6.02, 3.98, 8.62], [-2.76, 0.0, 9.79], [-0.02, 7.97, 10.06], [-0.2, 3.99, 10.6], [-2.43, 3.98, 10.62], [-3.81, 1.81, 11.35], [-3.81, 6.17, 11.35], [-6.35, 2.17, 11.68], [-6.35, 5.8, 11.68], [-2.94, 1.82, 13.89], [-2.94, 6.16, 13.89], [-0.4, 2.18, 14.22], [-0.4, 5.79, 14.22], [-5.84, 0.0, 14.96], [-3.62, 0.0, 15.01], [-3.41, 3.99, 15.33], [-6.1, 3.99, 15.71], [-2.69, 0.0, 17.03], [-0.0, 0.0, 17.4], [-0.21, 3.99, 17.73], [-2.43, 3.99, 17.77], [-3.81, 1.81, 18.52], [-3.81, 6.17, 18.52], [-6.35, 2.17, 18.85], [-6.35, 5.8, 18.85], [-2.94, 1.82, 21.05], [-2.94, 6.16, 21.05], [-0.4, 2.18, 21.38], [-0.4, 5.79, 21.38], [-5.84, 0.0, 22.13], [-3.62, 0.0, 22.17], [-3.41, 3.99, 22.5], [-6.1, 3.99, 22.87], [-2.69, 0.0, 24.19], [-0.0, 0.0, 24.57], [-0.21, 3.99, 24.89], [-2.43, 3.99, 24.94], [-3.81, 1.81, 25.68], [-3.81, 6.17, 25.68], [-6.35, 2.17, 26.01], [-6.35, 5.8, 26.01], [-2.94, 1.82, 28.22], [-2.94, 6.16, 28.22], [-0.4, 2.18, 28.55], [-0.4, 5.79, 28.55], [-5.89, 7.93, 29.55], [-3.73, 7.94, 29.26], [-4.6, 3.52, 29.23], [-6.69, 4.07, 30.52], [-2.71, 7.71, 31.29], [-1.28, 5.56, 31.14], [-0.5, 2.82, 33.78], [-1.97, 5.14, 33.75], [-2.48, 1.28, 33.39], [-4.26, 6.93, 33.37], [-5.5, 1.43, 33.75], [-8.13, 7.14, 33.89], [-9.81, 1.78, 6.58], [-9.8, 6.2, 6.58], [-7.55, 2.12, 7.73], [-7.55, 5.84, 7.72], [-12.72, 7.96, 7.57], [-10.5, 0.0, 7.73], [-9.96, 3.99, 8.09], [-12.84, 3.98, 8.62], [-9.58, 0.0, 9.79], [-6.84, 7.97, 10.06], [-7.02, 3.99, 10.6], [-9.25, 3.98, 10.62], [-10.62, 1.81, 11.35], [-10.62, 6.17, 11.35], [-13.17, 2.17, 11.68], [-13.17, 5.8, 11.68], [-9.76, 1.82, 13.89], [-9.76, 6.16, 13.89], [-7.22, 2.18, 14.22], [-7.22, 5.79, 14.22], [-12.66, 0.0, 14.96], [-10.44, 0.0, 15.01], [-10.23, 3.99, 15.33], [-12.91, 3.99, 15.71], [-9.51, 0.0, 17.03], [-6.82, 0.0, 17.4], [-7.03, 3.99, 17.73], [-9.25, 3.99, 17.77], [-10.62, 1.81, 18.52], [-10.62, 6.17, 18.52], [-13.17, 2.17, 18.85], [-13.17, 5.8, 18.85], [-9.76, 1.82, 21.05], [-9.76, 6.16, 21.05], [-7.22, 2.18, 21.38], [-7.22, 5.79, 21.38], [-12.66, 0.0, 22.13], [-10.44, 0.0, 22.17], [-10.23, 3.99, 22.5], [-12.91, 3.99, 22.87], [-9.51, 0.0, 24.19], [-6.82, 0.0, 24.57], [-7.03, 3.99, 24.89], [-9.25, 3.99, 24.94], [-10.62, 1.81, 25.68], [-10.62, 6.17, 25.68], [-13.17, 2.17, 26.01], [-13.17, 5.8, 26.01], [-9.76, 1.82, 28.22], [-9.76, 6.16, 28.22], [-7.22, 2.18, 28.55], [-7.22, 5.79, 28.55], [-12.71, 0.03, 29.58], [-10.52, 0.02, 29.26], [-11.1, 4.05, 29.08], [-13.26, 3.72, 30.5], [-9.47, 7.76, 31.23], [-8.01, 1.99, 31.24], [-5.56, 4.81, 34.08], [-9.17, 3.83, 33.78], [-10.07, 1.31, 33.27], [-11.94, 5.9, 31.19], [-12.84, 0.78, 33.66], [-11.98, 5.67, 33.85], [-0.95, 1.4, 44.64], [-13.29, 2.56, 42.5], [-0.94, 1.39, 40.18], [-13.22, 2.61, 37.85], [-0.95, 1.43, 35.76], [-2.9, 3.68, 44.64], [-1.6, 4.84, 42.5], [-2.89, 3.67, 40.18], [-1.68, 4.84, 37.82], [-2.88, 3.64, 35.57], [-1.92, 6.53, 44.64], [-0.63, 7.68, 42.5], [-1.91, 6.51, 40.18], [-0.64, 7.64, 37.93], [-1.94, 6.7, 35.64], [-5.82, 3.11, 44.64], [-4.53, 4.27, 42.5], [-5.81, 3.1, 40.18], [-4.48, 4.12, 37.95], [-5.77, 3.01, 35.7], [-4.85, 5.96, 44.64], [-3.55, 7.11, 42.5], [-4.83, 5.94, 40.18], [-3.48, 7.17, 37.97], [-4.72, 5.93, 35.96], [-3.87, 0.83, 44.64], [-2.58, 1.99, 42.5], [-3.86, 0.82, 40.18], [-2.57, 2.05, 37.9], [-3.88, 0.86, 35.75], [-8.74, 2.54, 44.64], [-7.45, 3.7, 42.5], [-8.73, 2.53, 40.18], [-7.48, 3.71, 37.84], [-8.74, 2.35, 35.69], [-7.77, 5.39, 44.64], [-6.47, 6.55, 42.5], [-7.76, 5.37, 40.18], [-6.56, 6.47, 37.91], [-7.65, 5.25, 35.49], [-6.79, 0.26, 44.64], [-5.5, 1.42, 42.5], [-6.78, 0.25, 40.18], [-5.54, 1.31, 37.93], [-6.7, 0.18, 35.66], [-11.66, 1.97, 44.64], [-10.37, 3.13, 42.5], [-11.65, 1.96, 40.18], [-10.36, 3.05, 37.88], [-11.63, 2.01, 35.56], [-10.69, 4.82, 44.64], [-9.39, 5.98, 42.5], [-10.68, 4.8, 40.18], [-9.34, 5.92, 37.85], [-10.65, 4.74, 35.7], [-9.72, 7.66, 44.64], [-8.42, 0.85, 42.5], [-9.7, 7.65, 40.18], [-8.38, 0.81, 37.92], [-9.74, 7.64, 35.72], [0.02, 4.25, 44.64], [-12.32, 5.41, 42.5], [0.04, 4.24, 40.18], [-12.31, 5.46, 37.9], [-13.6, 4.4, 35.58], [-12.64, 7.09, 44.64], [-11.34, 0.28, 42.5], [-12.62, 7.08, 40.18], [-11.39, 0.34, 37.86], [-12.68, 7.18, 35.69]], "largest_force_eV_per_A": 0.095}, "notes_on_the_results": {"warnings": ["The joined cell has rearranged, moving an atom of Ag in Ag₃PSe₄ by 2.8 Å, and another search could end elsewhere.", "The crystals have begun to react or mix, and the values include that. These atoms have lost at least half of their shortest bonds to their own crystal, and are bonded to the other: 2 P of Ag₃PSe₄ (from Se to Ti) and 4 Se of Ag₃PSe₄ (from P to Ti)."]}, "run_times": ["structure search with the learned potential PET-MAD and D3 (198 atoms): 476 s on 16 vCPUs (Intel Xeon).", "r²SCAN+rVV10 potentials and edges of a bulk crystal in our DFT code (16 atoms): 12 s on 16 vCPUs (AMD EPYC).", "HSE06 band edges of a bulk crystal in our DFT code (16 atoms): 16 s on 16 vCPUs (AMD EPYC).", "r²SCAN+rVV10 relaxation of a slab in our DFT code, 3 runs (70 to 198 atoms): 69 to 3,770 s each on 16 vCPUs (AMD EPYC).", "r²SCAN+rVV10 single point of a slab in our DFT code (198 atoms): 461 s on 60 vCPUs (AMD EPYC).", "r²SCAN+rVV10 single point of a slab in our DFT code, 2 runs (70 to 128 atoms): 131 to 311 s each on 16 vCPUs (AMD EPYC)."]}